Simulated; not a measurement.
{"subject": "Segregation of P to the Σ5 (310)[001] symmetric tilt boundary of W (bcc)", "series": ["Guests at the Σ5 (310)[001] symmetric tilt boundary of W (bcc), in which the guest changes", "P at the grain boundaries of W (bcc), in which the boundary changes", "P at the Σ5 (310)[001] symmetric tilt boundary of bcc metals, in which the host changes"], "method": "Plane-wave PAW r²SCAN, at a cutoff of 330 eV, with no spin–orbit coupling, zero-point energy or entropy. The periodic cell has 130 sites and one guest for every 0.79 nm² of the boundary, 9.4 Å from its images. Its size is fixed, and its second boundary, whose atoms are held, is 13.3 Å away. The learned potential PET-MAD proposed forms at the boundary from 56 starts. r²SCAN relaxed 6 of those forms, mostly the likeliest to be lowest. The perfect crystal, in a cell of 128 sites, was searched likewise. The starts had the guest both on sites and in holes, and an atom that it replaces goes to the perfect crystal. A guest beside a vacancy wasn't tried, and a large one may lie lower there. Relaxations ran to 0.015 eV/Å, looser than the program's default, on 5 k-points with a Gaussian smearing of 0.25 eV. Each energy is a single point on 26 k-points, at a smearing of 0.15 eV, with a search for lower electronic states, extrapolated to no smearing. In those the program solves a few k-points and interpolates to the rest, which isn't its default, and the search's trials take a coarser mesh. The other cells' meshes are about as dense. The other methods are such single points on r²SCAN's lowest structures, scaled to their own volume of W: PBEsol (330 eV, lengths × 0.9952) and RPBE (330 eV, lengths × 1.0091). Neighbours are an element's atoms up to 1.25 times as far as its nearest. A segregation energy is a form's energy less that of the guest's lowest form in the perfect crystal, so a negative one means that the boundary binds it. Whether the guest would dissolve or precipitate isn't tested.", "known_errors": "In our tests on 14 cases in metals, twice the area moved the lowest segregation energy by 0.04 eV on average (6% of the mean size, and at most 0.20 eV), and the change in the work of separation by 0.05 eV on average (5% of the mean size, and at most 0.39 eV). Harder searches on other potentials found a form over 0.05 eV lower, in the bulk or at the boundary, in none of 40 random cases, and on the faces in 1 of 40.", "lab_check": "This sort missed its lab check, of segregation energies in metals. Differences between guests' enthalpies in one metal were off by 0.43 eV, or 139% of their measured size. The median of three of our higher-energy boundaries stood for a polycrystal. Ours is the lowest site's energy at 0 K, while a measurement is made hot, and averages over many sites.", "clean_boundary": {"method": "r²SCAN", "crystal": "bcc", "sigma": 5, "disorientation_deg": 36.87, "energy_J_m2": 2.387, "excess_volume_A": 0.31, "work_of_separation_J_m2": 5.77, "roomiest_hole_radius_A": 2.23, "roomiest_hole_radius_in_the_bulk_A": 1.77, "repeat_in_coincidence_cells": 1, "found_by": "A search of 2,115 trials on interatomic potentials, ranked by the learned PET-MAD, varied the grains' slide, the boundary's number of atoms and its repeat, at the crystal's composition. r²SCAN relaxed the lowest candidates, and this is the lowest of those that ended soundly, or the simplest that ties with it."}, "in_the_perfect_crystal": [{"form": "in place of W", "r²SCAN": {"site_without_the_guest": {"neighbours": "14 W at a mean 2.92 Å", "Voronoi_volume_A3": 15.9}, "guest_to_neighbours_A": {"W": [2.73, 2.73, 2.73, 2.73, 2.74, 2.74, 2.74, 2.74, 3.17, 3.17, 3.17, 3.17, 3.17, 3.17]}, "guest_Voronoi_volume_A3": 15.8, "largest_move_of_the_host_A": 0.01, "guest_Bader_charge_e": -0.93}}], "at_the_boundary": [{"form": "interstitial, on the plane", "such_places_per_nm2": 6.3, "r²SCAN": {"nearest_site_of_the_clean_cell_A": 2.1, "guest_to_neighbours_A": {"W": [2.36, 2.36, 2.43, 2.43, 2.47, 2.47, 2.51, 2.51]}, "guest_Voronoi_volume_A3": 12.1, "largest_move_of_the_host_A": 0.28, "guest_Bader_charge_e": -1.38, "segregation_energy_eV": -2.84}}, {"form": "in place of W, 1.2 Å from the plane", "such_places_per_nm2": 12.6, "r²SCAN": {"site_without_the_guest": {"neighbours": "11 W at a mean 2.89 Å", "Voronoi_volume_A3": 16.9}, "guest_to_neighbours_A": {"W": [2.48, 2.51, 2.55, 2.65, 2.69, 2.75, 2.97, 2.99, 3.0, 3.02]}, "guest_Voronoi_volume_A3": 15.8, "largest_move_of_the_host_A": 0.2, "guest_Bader_charge_e": -1.03, "segregation_energy_eV": -1.87}}, {"form": "in place of W, 0.3 Å from the plane (the roomiest site)", "such_places_per_nm2": 6.3, "r²SCAN": {"site_without_the_guest": {"neighbours": "14 W at a mean 3.03 Å", "Voronoi_volume_A3": 18.0}, "guest_off_that_site_A": 0.64, "guest_to_neighbours_A": {"W": [2.53, 2.54, 2.59, 2.62, 2.63, 2.71, 2.76, 3.07, 3.08]}, "guest_Voronoi_volume_A3": 16.7, "largest_move_of_the_host_A": 0.26, "guest_Bader_charge_e": -1.02, "segregation_energy_eV": -1.44}}, {"form": "interstitial, 1.1 Å from the plane", "such_places_per_nm2": 12.6, "r²SCAN": {"nearest_site_of_the_clean_cell_A": 1.16, "guest_to_neighbours_A": {"W": [2.33, 2.38, 2.42, 2.48, 2.52, 2.59, 2.64]}, "guest_Voronoi_volume_A3": 13.8, "largest_move_of_the_host_A": 1.31, "guest_Bader_charge_e": -1.2, "segregation_energy_eV": -1.36}}, {"form": "interstitial, 0.9 Å from the plane", "such_places_per_nm2": 12.6, "r²SCAN": {"nearest_site_of_the_clean_cell_A": 1.49, "guest_to_neighbours_A": {"W": [2.34, 2.36, 2.44, 2.46, 2.5, 2.52, 2.55]}, "guest_Voronoi_volume_A3": 13.5, "largest_move_of_the_host_A": 0.86, "guest_Bader_charge_e": -1.23, "segregation_energy_eV": -1.27}}, {"form": "in place of W, 3.2 Å from the plane (the tightest site)", "such_places_per_nm2": 12.6, "r²SCAN": {"site_without_the_guest": {"neighbours": "13 W at a mean 2.90 Å", "Voronoi_volume_A3": 15.9}, "guest_to_neighbours_A": {"W": [2.63, 2.63, 2.67, 2.7, 2.7, 2.72, 2.76, 2.86, 3.06, 3.1, 3.13, 3.23, 3.27]}, "guest_Voronoi_volume_A3": 15.5, "largest_move_of_the_host_A": 0.13, "guest_Bader_charge_e": -0.96, "segregation_energy_eV": -0.25}}], "lowest_form": {"segregation_energy_eV": {"r²SCAN": -2.84, "PBEsol": -2.54, "RPBE": -2.57}, "agreement": "The methods agree on the sign. In r²SCAN, PBEsol and RPBE the boundary binds the guest. They span 0.30 eV, or 11% of the largest."}, "cohesion": {"method": "The cell is parted at the weakest cut that was found for the clean boundary (others may be as weak) by 13 Å of vacuum, with a dipole correction, and relaxed. The change in the work of separation is the guest's energy on the faces less that in its lowest form at the boundary (Rice and Wang's measure), so a positive one strengthens it and a negative one embrittles it. This is ideal brittle parting, with no plasticity, and it matters only as far as the guest gathers there. r²SCAN relaxed 1 of the potential's forms on the faces.", "lab_check": "This sort passed its lab check, of the sign of a guest's effect on cohesion in metals. Most of those measurements are loose, and the size of the change is unchecked.", "with_the_guest_in_its_lowest_form_on_or_just_under_either_face": {"form": "added, 0.7 Å beyond the outermost plane of a face", "r²SCAN": {"guest_to_neighbours_A": {"W": [2.5, 2.5, 2.51, 2.51, 2.65]}, "largest_move_of_the_host_A": 0.24, "guest_Bader_charge_e": -1.1, "change_in_work_function_eV": 0.04, "segregation_energy_eV": -4.72}, "change_in_work_of_separation_eV_per_guest": {"r²SCAN": -1.88, "PBEsol": -1.61, "RPBE": -1.71}, "at_this_coverage": {"r²SCAN": {"J_m2": -0.38, "percent_of_the_clean_work": -6.6}}, "agreement": "The methods agree on the sign. In r²SCAN, PBEsol and RPBE it lowers the work of separation of the boundary. They span 0.27 eV, or 14% of the largest."}, "with_the_guest_left_where_that_cut_finds_it": "the same form"}, "structure": {"about": "The lowest form at the boundary, relaxed in r²SCAN, in Å, from the guest outwards. The boundary is normal to z.", "cell": [[7.922, 5.011, 0.0], [-7.922, 5.011, 0.0], [0.0, 0.0, 26.677]], "atoms": "P 0.00 0.00 0.00; W -1.43 1.26 -1.38; W 1.43 1.26 1.38; W -0.21 -0.86 2.27; W 0.21 -0.86 -2.27; W -1.64 -1.84 -0.01; W 1.64 -1.84 0.01; W 1.81 1.20 -1.26; W -1.81 1.20 1.26; W 0.00 3.24 0.00; W 2.96 -0.84 2.19; W -2.96 -0.84 -2.19; W 0.23 2.21 -3.21; W -0.24 2.21 3.21; W -0.30 -3.84 1.25; W 0.30 -3.84 -1.25; W 3.38 -0.82 -2.15; W -3.38 -0.82 2.15; W 1.35 0.18 4.23; W -1.35 0.18 -4.23; W 1.35 -2.82 3.19; W -1.35 -2.83 -3.19; W 1.83 0.18 -4.21; W -1.83 0.18 4.21; W -1.82 -2.82 3.19; W 1.82 -2.82 -3.19; W 4.46 1.18 1.26; W -4.46 1.18 -1.26; W 2.96 2.23 3.24; W -2.97 2.23 -3.24; W 4.75 -1.79 -0.01; W -4.75 -1.79 0.00; W 3.41 2.19 -3.18; W -3.41 2.19 3.18; W 5.03 1.16 -1.25; W -5.03 1.16 1.25; W -0.25 -1.82 5.20; W 0.24 -1.82 -5.20; W -4.52 0.17 -4.21; W 4.52 0.17 4.21; W 2.92 -1.82 5.19; W -2.92 -1.82 -5.19; W 1.34 3.20 5.20; W -1.34 3.20 -5.20; W -0.26 1.19 6.19; W 0.26 1.19 -6.19; W 1.84 3.19 -5.19; W -1.84 3.19 5.19; W -0.25 -4.83 4.20; W 0.25 -4.83 -4.20; W -3.41 -1.81 5.20; W 3.41 -1.81 -5.20; W 6.10 -0.83 2.15; W -6.10 -0.83 -2.16; W 4.99 0.18 -4.20; W -4.99 0.18 4.20; W -2.92 1.19 -6.19; W 2.92 1.19 6.19; W 6.57 -0.82 -2.18; W -6.57 -0.81 2.18; W -3.43 1.19 6.19; W 3.43 1.19 -6.19; W -1.32 -0.81 -7.20; W 1.32 -0.81 7.20; W 1.33 -3.82 6.18; W -1.33 -3.82 -6.18; W 1.85 -0.81 -7.20; W -1.85 -0.81 7.20; W -1.84 -3.82 6.19; W 1.84 -3.82 -6.19; W -0.26 4.20 7.20; W 0.27 4.20 -7.20; W 4.49 -0.81 7.20; W -4.49 -0.81 -7.20; W 1.31 2.20 8.19; W -1.32 2.20 -8.19; W -0.27 -2.82 8.19; W 0.27 -2.82 -8.19; W -1.86 2.20 8.19; W 1.85 2.20 -8.19; W 5.02 -0.81 -7.20; W -5.02 -0.81 7.20; W 2.90 -2.82 8.19; W -2.90 -2.82 -8.19; W 0.28 0.20 -9.18; W -0.28 0.20 9.18; W 3.44 -2.81 -8.19; W -3.44 -2.81 8.19; W -2.89 0.20 -9.18; W 2.89 0.20 9.18; W 3.45 0.20 -9.18; W -3.45 0.20 9.18; W 1.30 -1.82 10.19; W -1.30 -1.82 -10.19; W 1.87 -1.82 -10.19; W -1.87 -1.82 10.19; W -0.29 3.19 10.19; W 0.29 3.19 -10.19; W 6.06 0.20 9.18; W -6.06 0.20 -9.18; W -2.88 3.19 -10.19; W 2.88 3.19 10.19; W -4.47 -1.82 -10.19; W 4.47 -1.82 10.19; W 6.62 0.20 -9.18; W -6.62 0.20 9.18; W -1.30 1.20 -11.20; W 1.30 1.20 11.20; W 1.87 1.20 -11.20; W -1.87 1.20 11.20; W 0.29 -3.81 -11.20; W -0.29 -3.81 11.20; W -4.47 1.20 -11.20; W 4.47 1.20 11.20; W -0.37 -0.80 12.11; W 0.37 -0.80 -12.11; W 5.04 1.20 -11.20; W -5.04 1.20 11.20; W -2.80 -0.81 -12.11; W 2.80 -0.81 12.11; W -3.54 -0.81 12.11; W 3.54 -0.81 -12.11; W 1.21 4.21 12.11; W -1.21 4.21 -12.11; W 0.00 2.16 13.34; W -5.96 -0.81 -12.11; W 5.97 -0.81 12.11; W -1.58 -2.85 13.34; W 1.58 -2.85 13.34; W -3.17 2.16 13.34; W 3.17 2.16 13.34"}, "run_times": ["relaxations with the learned potential PET-MAD, which propose the guest's sites, 3 runs (128 to 130 atoms): 69 to 214 s each on 16 vCPUs (AMD EPYC, Intel Xeon).", "r²SCAN relaxation, 17 runs (128 to 131 atoms): 101 to 2,100 s each on 8 vCPUs (AMD EPYC, AMD EPYC 9755, Intel Xeon).", "r²SCAN single point, with a search for lower electronic states, in the DFT code, 3 runs (128 to 130 atoms): 31 to 36 s each on one H200.", "PBEsol stresses of the perfect crystal, for its lattice, in the DFT code (1 atoms): 4 s on 16 vCPUs (AMD EPYC).", "PBEsol single point, with a search for lower electronic states, in the DFT code, 4 runs (128 to 130 atoms): 14 to 31 s each on one H200.", "RPBE stresses of the perfect crystal, for its lattice, in the DFT code (1 atoms): 5 s on 16 vCPUs (AMD EPYC).", "RPBE single point, with a search for lower electronic states, in the DFT code, 4 runs (128 to 130 atoms): 12 to 31 s each on one H200.", "r²SCAN single point, with a search for lower electronic states, in the DFT code, 6 runs (130 to 131 atoms): 33 to 34 s each on one H100.", "PBEsol single point, with a search for lower electronic states, in the DFT code, 2 runs (131 atoms): 371 to 642 s each on 16 vCPUs (Intel Xeon).", "RPBE single point, with a search for lower electronic states, in the DFT code, 2 runs (131 atoms): 361 to 484 s each on 16 vCPUs (AMD EPYC, Intel Xeon).", "r²SCAN single point, with a search for lower electronic states, in the DFT code, 2 runs (130 to 131 atoms): 717 to 1,050 s each on 16 vCPUs (AMD EPYC, Intel Xeon)."]}